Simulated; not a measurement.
{"film": "amorphous InGaZnO₄ of low density (5.53 g/cm³)", "defect": "an added O₂ molecule", "series": "O₂ molecules in amorphous InGaZnO₄ of low density (5.53 g/cm³), from site to site", "method": "Plane-wave PAW DFT in our DFT code, at the one k-point (¼, ¼, ¼) and at the film's own fixed lattice. r²SCAN found the structures, with the middle of a smooth cutoff at 330 eV in the searches and then at 540 eV. HSE06, DD-PBE0 and HISS are single points at those structures, at 510 eV. DD-PBE0 has 1/ε∞ = 0.292 of exact exchange, by the film's calculated ε∞, and HISS is a double range-separated hybrid. An even number of electrons was relaxed without spin, and then tested for a lower magnetic state in r²SCAN, but not in the hybrids. \"HSE06, relaxed\" is no single point, but has each structure converged again in HSE06. At each charge DFT relaxed starting structures about the site. Where a first round of those gave a form of the wanted sort, with an even number of electrons, a learned potential proposed more. The lowest form of that sort was taken, which needn't be the lowest in the cell. Where hops were searched, it then settled, step by step, into any lower minimum that it reaches with its charge kept, either over less than 0.2 eV or, if that minimum is no hop away, by a way no higher than its lowest hop. The film wasn't annealed about it. The two added O stay bonded: as a molecule at 0, a superoxide at −1 and a peroxide at −2. Unlike other even forms, the molecule was relaxed with spin, as a triplet, and has to keep at least 1.4 of its spin of 2 on its own atoms. Two separate added O may lie lower, and so may the charge −4, as two oxide ions. The first starts lay within about 3.5 Å of the chosen O, and were followed wherever they relaxed to. No dispersion correction was added, which would lower a molecule's energy in the film. Its turning and rattling are treated as harmonic vibrations, which is crude in a wide void. A hop moves the defect by over 1.5 Å, or changes which anions are bonded to each other. It keeps its charge all the way, and in r²SCAN has a barrier back of at least 0.15 eV. Ways on which the charge leaves for a band weren't aimed at, and don't count. A hop may only cross the void that it's in, and leaving that can take several times as much, so the lowest doesn't show how mobile it is. It starts beside its cell's widest void, so the barriers to leaving that are probably higher than those between narrower places. Only the triplet's moves to other voids were aimed at, and at most sites only to those in which the molecule has at least 1.6 of its spin. That shuts out narrow voids, and any where it shares its spin with the film's O. A way counts if it keeps 1.4 at every minimum, though it may have less at a saddle. Splitting, or bonding to the film's O as a singlet, may be easier. A hop's barrier is r²SCAN's highest saddle over the start, with no zero-point energy or correction for images. Where it has several, those within 0.1 eV of that one were tested too, and some lower ones, as where its prefactor is large. Its rate adds the waiting time over any of them that lengthens the wait by a quarter or more in some method. An untested one may still be the slowest. A rate is along that one way, and counts no time in any minimum but the start. A hop's end may fall further. A single hop may be undone, so these aren't the activation energies of diffusion. Climbing-image nudged elastic bands (NEBs) ran towards the likeliest neighbouring minima. A saddle was sought at each hump, and any that converged was relaxed down both sides, until saddles, or NEBs with no hump, joined the two ends, or a few rounds had run. The lowest hops found are given, with each sort of end in turn. Rates are from harmonic transition-state theory with quantum modes and no thermal expansion, times Skodje and Truhlar's tunnelling factor for a parabolic barrier. A prefactor is one saddle's rate divided by exp(−barrier/kT), so it includes the zero-point energy, which the barrier leaves out. Every method's rate has r²SCAN's prefactor, in which any other mode within 15 cm⁻¹ of zero counts as 15. The modes are the whole cell's, at the lower cutoff. Structures and charges are r²SCAN's. A way that was still unjoined after a few rounds of NEBs was dropped, unless those put it under every joined hop, in which case more were run. In, Ga and Zn count as bonded to O, F or N within 2.65, 2.35 and 2.5 Å, and to Cl within 0.35 more. Two anions are bonded within 2.1 Å, or 2.3 with Cl. A metal's count of O leaves out an added O₂. Its bond to O is broken or made if it passes that length by 0.15 Å on both sides.", "film's_making": "The film is modelled by 8 cubic, periodic and stoichiometric cells of 168 atoms, with no surface and no hydrogen of their own. A learned potential cooled each from a melt, at 10 K/ps from 1,900 to 700 K, in a swollen box that it then released, which left it less dense, with wider voids. r²SCAN relaxed the cells to zero pressure, though a cube keeps a shear stress of about 1 GPa, and aged them: it put a vacancy (neutral, and +2) or a proton at each O, or a hydride beside each metal atom, relaxed, undid that and relaxed again, and kept any form that was over 0.04 eV lower with no O–O or metal–metal bond. A wider search can still find lower ones. A sputtered or ALD film isn't made so, and its structure may differ.", "known_errors": "At 14 sites of seven such defects in two compositions, r²SCAN's search was repeated with about twice the starts and paths. Two, of F and Cl in an O's place, found lower starts and hadn't ended. Of the others' 14 lowest barriers, eight stayed within 0.05 eV, and six fell, by 3 to 23%, so a lower hop is often missed. Converged again in cells four times as large, in r²SCAN at the lower cutoff, 13 barriers moved by 0.06 eV (root mean square; 4% of their mean), and one of them by about 20%. Another, which moves 26 atoms, didn't converge there. At the same structures, 94 r²SCAN barriers, none of them O₂'s, differed in VASP by 0.05 eV (root mean square; 4% of their mean), and the oxide ion's by 9%. Against the RPA at the same structures, 131 barriers of F, Cl, N₂ and the oxide ion differed by 8% in r²SCAN, 4% in HSE06, 5% in DD-PBE0 and 14% in HISS (root mean squares, over their mean of 1.3 eV). These defects' prefactors weren't tested, and nor was the harmonic approximation.", "lab_check": "We know of no measured barrier or rate that is surely this defect's, so these values are unchecked.", "cell": {"atoms": "In24 Ga24 Zn24 O96", "side_Å": 13.27, "film's_density_g/cm³": 5.53}, "site": "cell 6, site 97, an O that was chosen beside its cell's widest void", "charges": [{"charge": "0", "start": {"it_is": "a triplet O₂ molecule", "bonds": ["O–O at 1.206 Å"], "its_anions": [{"atom": "O", "its_metals_(and_how_many_O_each_has)": "none", "Bader_charge_e": 0.01, "spin": 1.0}, {"atom": "O", "its_metals_(and_how_many_O_each_has)": "none", "Bader_charge_e": -0.04, "spin": 0.96}]}, "other_charges'_lowest_forms,_with_electrons_at_the_conduction_edge": {"−1": {"away_Å": 1.0, "over_this_start,_with_that_move_but_no_barrier_eV": {"r²SCAN": 0.1, "HSE06": -0.01, "DD-PBE0": -0.45, "HISS": -0.4, "HSE06, relaxed": -0.05}}, "−2": {"away_Å": 1.6, "over_this_start,_with_that_move_but_no_barrier_eV": {"r²SCAN": 0.17, "HSE06": -0.03, "DD-PBE0": -0.91, "HISS": -0.75, "HSE06, relaxed": -0.1}}}, "search": "12 relaxations at neighbouring places, 2 NEBs and 2 saddles, some of which may be the same", "hops": [{"hop": "O₂ moves to another place", "its_move_Å": 5.37, "saddles_on_the_way": 1, "film's_change": {"furthest_move": "O by 5.48 Å", "move_over_0.5_Å": "2 O"}, "saddle": {"its_unstable_mode_moves_most": "O", "bonds": ["O–O at 1.224 Å"], "its_anions": [{"atom": "O", "its_metals_(and_how_many_O_each_has)": "none", "Bader_charge_e": -0.07, "spin": 0.93}, {"atom": "O", "its_metals_(and_how_many_O_each_has)": "none", "Bader_charge_e": -0.09, "spin": 0.86}], "atoms_within_3.5_Å_of_the_moving_O_xyz": "O 0.00 0.00 0.00; O -0.96 0.70 -0.30; In -1.47 -0.42 2.18; O 2.41 1.05 -0.63; O 0.09 -1.87 2.06; Ga 1.28 2.55 -0.33; O -2.60 -1.15 0.59; O -1.19 -0.73 -2.54; Zn -0.53 1.10 -2.77; O 0.50 2.70 1.32; O -0.02 2.59 -1.61; In -2.09 -2.03 -1.16; O -0.43 -3.27 -0.66; Ga 0.58 -3.19 0.92; O -2.33 1.50 2.09", "imaginary_wavenumber_cm⁻¹": 95}, "end": {"it_is": "a triplet O₂ molecule", "bonds": ["O–O at 1.212 Å"], "its_anions": [{"atom": "O", "its_metals_(and_how_many_O_each_has)": "In at 2.58 Å (5 O)", "Bader_charge_e": -0.12, "spin": 0.85}, {"atom": "O", "its_metals_(and_how_many_O_each_has)": "none", "Bader_charge_e": 0.0, "spin": 0.97}]}, "end_over_the_start_eV": {"r²SCAN": 0.66, "HSE06": 0.87, "DD-PBE0": 0.85, "HISS": 0.79, "HSE06, relaxed": 0.86}, "barrier_eV": {"r²SCAN": 1.07, "HSE06": 1.34, "DD-PBE0": 1.32, "HISS": 1.31, "HSE06, relaxed": 1.33}, "barrier's_range_across_methods": {"eV": 0.27, "percent_of_their_mean": 21}, "zero-point_change_eV": 0.04, "rates": {"100 °C": {"prefactor_THz": 0.0053, "log10_of_the_rate_per_second": {"r²SCAN": -4.7, "HSE06": -8.3, "DD-PBE0": -8.1, "HISS": -7.9, "HSE06, relaxed": -8.2}, "range_in_decades": 3.6}, "250 °C": {"prefactor_THz": 0.0055, "log10_of_the_rate_per_second": {"r²SCAN": -0.5, "HSE06": -3.1, "DD-PBE0": -3.0, "HISS": -2.9, "HSE06, relaxed": -3.0}, "range_in_decades": 2.6}, "400 °C": {"prefactor_THz": 0.0055, "log10_of_the_rate_per_second": {"r²SCAN": 1.8, "HSE06": -0.3, "DD-PBE0": -0.2, "HISS": 0.0, "HSE06, relaxed": -0.2}, "range_in_decades": 2.0}}}], "notes": ["In r²SCAN, HSE06, DD-PBE0, HISS and relaxed HSE06, another charge's lowest form lies under the top of every hop that was found, so it may sooner change its charge in a film that has free electrons. Doing so in place may take more."]}], "note_on_the_runs": "A run of rough relaxations has up to four, with the time of all and the steps of the longest.", "run_times": ["rough r²SCAN relaxations of a search, in our DFT code, 3 runs (170 atoms): 992 to 3,793 s each on 8 vCPUs (AMD EPYC, Intel Xeon).", "rough r²SCAN bands, with their saddles and descents, in our DFT code, 2 runs (170 atoms): 1,602 to 2,919 s each on 8 vCPUs (AMD EPYC).", "r²SCAN saddle search and single point, in our DFT code (170 atoms): 1,559 s on 16 vCPUs (Intel Xeon).", "single points in HSE06, DD-PBE0, HISS, with the search for lower states, in our DFT code, 2 runs (170 atoms): 170 to 197 s each on one H100.", "HSE06 saddle search and single point, in our DFT code (170 atoms): 126 s on one H100.", "r²SCAN relaxation and single point, in our DFT code (170 atoms): 1,581 s on 16 vCPUs (Intel Xeon).", "HSE06 relaxation and single point, in our DFT code (170 atoms): 74 s on one H100.", "the whole cell's rough r²SCAN force constants, by finite differences, in our DFT code, 2 runs (170 atoms): 322 to 362 s each on one H100."]}